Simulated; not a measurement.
{"formula": "Fr2Co3S4", "space_group": "Ibam", "property": "altermagnetism and spin splitting", "method": {"name": "r²SCAN+rVV10", "program": "dft", "known_error": "Its classing of a given order agreed with a second analysis for all 137 antiferromagnets in our tests, so it is as sure as the calculated order and structure."}, "notes": ["These values belong to the calculated collinear order, which may well not be the real one, and another order would have others.", "The values leave out spin–orbit coupling.", "The remaining notes are on the crystal's structure and ground state.", "Nearly all the compounds of Fr from which the hull is built are copies of like elements' compounds, so a missing competing phase is likelier than usual.", "r²SCAN's large moments can open a gap in a chalcogenide or pnictide of Fe, Co or Ni that is really a metal, as FeSe is, though a real gap may also be over twice as wide.", "r²SCAN+rVV10 can choose the wrong magnetic order, or give one to a crystal that really has none."], "caution": "The crystal's structure or ground state is in some doubt; see the notes after the results.", "values": {"is_altermagnet": false, "largest_spin_moment_within_a_sphere_μB": 2.25, "best_other_order_less_best_altermagnet_meV_per_magnetic_atom": -71}, "structure": {"cell": {"a": 5.676, "b": 11.241, "c": 13.944}, "sites": [["Fr", "8j", 0.2371, 0.3785, 0], ["Co", "4a", 0, 0, 0.25], ["Co", "8g", 0, 0.2653, 0.25], ["S", "16k", 0.2242, 0.1327, 0.163]], "relaxed_in": "r²SCAN+rVV10", "starting_structure": "a guess, made by putting other elements into another crystal's structure, with its cell estimated from like compounds, by learned potentials and a fit to DFT's volumes"}, "ground_state": {"method": "r²SCAN+rVV10", "program": "dft", "energy_above_hull_meV_per_atom": 0, "magnetic_order": "antiferromagnetic"}, "notes_on_the_results": {"notes": ["In the calculated order, spins are opposed in all of the Co2–Co2 pairs at 2.86 Å and in all of the Co1–Co2 pairs at 2.98 Å. An element's sites are numbered as they come in the structure. The real crystal's pattern can be another.", "It isn't an altermagnet, since an inversion takes one spin's atoms to the other's, which makes the two spins' bands the same at every k-point. Of the orders that were searched, the best altermagnet lies 71 meV per Co higher. That compares the best order of each sort on the structure and k-points of the search's rougher runs, and so leaves out what each gains by relaxing.", "The remaining notes are on the crystal's structure and ground state.", "A non-collinear magnetic order, of which none was calculated, is likely to be lower."]}}